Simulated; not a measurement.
{"material": "R-3m Bi₂Te₃(0001) on P6₃/mmc WSe₂(0001)", "family": "junctions of semiconductors and insulators", "design": {"substrate": "WSe2", "film": "Bi2Te3", "fit": 1}, "method": "One abrupt interface between two stoichiometric slabs in vacuum, at 0 K, with the film strained to the substrate. Indices are on the axes of each space group's standard setting. Each crystal was relaxed beforehand in r²SCAN+rVV10 in VASP. The learned potential PET-MAD ranked its faces and endings, and with D3 chose the arrangement, and but for magnetic metals and some other magnets set the film's thinning and inner displacements and each slab's far face, which DFT holds as they are. r²SCAN+rVV10 in our DFT code (PAW, 480 eV, dipole correction) relaxed up to 6 Å on each side of the interface, and the same atoms of each slab alone, for up to three pairs of endings. The values are those of the pair with the highest work of separation less the cost of its two cuts, which is the potential's less what the bare slabs gain in DFT. Band edges are those of the unstrained bulk crystals in HSE06, plus any spin–orbit shift, lined up by the atoms' potentials in each slab's middle, and followed to the interface along any field there. The spin–orbit shifts of Bi₂Te₃ are HSE06's own, on that build. They're how far the whole zone's edges move, against the mean potential, when the coupling is turned on. The spin–orbit shifts of WSe₂ are from r²SCAN in VASP.", "check_against_measurements": {"summary": "The valence offsets were compared with published measurements on 103 pairs, whatever face was measured, and the conduction offsets on 40, many of them derived from measured gaps. They were 0.91 and 0.93 eV off (root mean square). Half of the valence offsets were within 0.38 eV, but 19 missed by over 1 eV, and the worst by 3.9 eV. Sorted afterwards, those with a face that is said to be made neutral by a partly filled plane, or with a warning of a field, did no better than predicting no change, and those with a gap of over 6 eV were about 1.2 eV off. The work and the dipole are unchecked. About a fifth of the library was added after this comparison: most of its magnets, ordered alloys and semimetals, every crystal of over 24 atoms, and those with Pr, Nd or a noble gas.", "properties": {"valence offset": {"bar": "missed, with a mean error in a change of 0.92 eV, against a bar of 0.35 and 1.76 for predicting no change", "least_change_taken_as_resolved": "0.95 eV"}, "conduction offset": {"bar": "missed, with a mean error in a change of 0.70 eV, against a bar of 0.35 and 1.42 for predicting no change", "least_change_taken_as_resolved": "0.95 eV"}}}, "known_limit": "Our DFT code often warns that a k-mesh, which is shifted off Γ, lacks the crystal's symmetry. For 107 bulk crystals with that warning, the HSE06 gaps were within 0.1 eV of VASP's. Its effect on the slabs is untested.", "warnings": ["Nothing tests how far the two crystals would react in time, or whether this interface could be grown. Other faces, endings or oxygen contents can give very different values."], "caution": "Some of these results are doubtful; see the notes after them.", "substrate": {"formula": "WSe2", "space_group": "P6_3/mmc", "lattice_lengths_A": [3.299, 3.299, 13.083], "face": "(0001)", "cells_in_the_ending": 1, "outer_planes_before_relaxing": "Se, W at 1.7 Å", "on_the_relaxed_bare_face": "each element's outermost atom lies at a depth of 0.0 Å for Se and 1.7 Å for W", "hse06_gap_eV": 1.4, "r2scan_rvv10_gap_without_spin_orbit_coupling_eV": 1.12, "spin_orbit_coupling_included": true, "bare_ionisation_energy_eV": 5.12, "bare_electron_affinity_eV": 3.72}, "film": {"formula": "Bi2Te3", "space_group": "R-3m", "lattice_lengths_A": [4.393, 4.393, 31.582], "face": "(0001)", "cells_in_the_ending": 1, "outer_planes_before_relaxing": "Te, Bi at 1.7 Å", "on_the_relaxed_bare_face": "each element's outermost atom lies at a depth of 0.0 Å for Te and 1.7 Å for Bi", "note": "The lattice lengths are the unstrained crystal's, and the bare levels the strained film's.", "hse06_gap_eV": 0.08, "r2scan_rvv10_gap_without_spin_orbit_coupling_eV": 0.72, "spin_orbit_coupling_included": true, "bare_ionisation_energy_eV": 5.31, "bare_electron_affinity_eV": 5.22}, "fit": "4 cells of Bi₂Te₃(0001) on 7 of WSe₂(0001), with [11-20] along [5-4-10], in 66.0 Å² and 144 atoms; the film is strained by −0.7% and −0.7% in the plane and +0.8% along its normal", "values": {"valence_offset_eV": -0.17, "conduction_offset_eV": -1.48, "work_of_separation_J_per_m2": 0.27, "shortest_distance_across_A": 3.61, "interface_dipole_eV": 0.02, "alignment": "a broken gap (type III), with the lower conduction edge in Bi₂Te₃ and the higher valence edge in WSe₂"}, "standard_errors": {}, "definitions": {"valence_offset_eV": "The film's valence edge less the substrate's.", "conduction_offset_eV": "The film's conduction edge less the substrate's.", "work_of_separation_J_per_m2": "The energy to part the interface into two relaxed slabs, with the film still strained.", "shortest_distance_across_A": "The shortest distance between an atom of the substrate and one of the film.", "interface_dipole_eV": "How far joining raises the film's levels against the substrate's, from where a common vacuum level puts them."}, "search": ["the learned potential PET-MAD, with D3's dispersion, relaxed 32 placings, and has a work of separation of 0.29 J/m² for this one", "WSe₂ ends, before relaxing and in one cell of its face, in Se, W at 1.7 Å", "Bi₂Te₃ ends, before relaxing and in one cell of its face, in Te, Bi at 1.7 Å"], "other_endings": [], "bonding": "shortest distance across 3.61 Å (Te–Se, the film's atom first); contacts within 1.17 times their covalent radii and 0.7 Å of both atoms' shortest: none", "structure": {"cell_A": [[-1.65, 8.572, 0.0], [-6.599, -5.715, 0.0], [0.0, 0.0, 69.12]], "symbols": "Se W Se Se W Se Se W Se Se W Se Se W Se Se W Se Se W Se Se W Se Se W Se Se W Se Se W Se Se W Se Se W Se Se W Se Se W Se Se W Se Se W Se Se W Se Se W Se Se W Se Se W Se Se W Se Se W Se Se W Se Se W Se Se W Se Se W Se Se W Se Te Bi Te Bi Te Te Bi Te Bi Te Te Bi Te Bi Te Te Bi Te Bi Te Te Bi Te Bi Te Te Bi Te Bi Te Te Bi Te Bi Te Te Bi Te Bi Te Te Bi Te Bi Te Te Bi Te Bi Te Te Bi Te Bi Te Te Bi Te Bi Te", "substrate_atoms": 84, "positions_from_the_learned_potential_A": [[-3.29, -1.91, 6.82], [-4.95, -0.96, 8.49], [-3.3, -1.91, 10.15], [-4.95, -0.95, 13.46], [-3.3, -1.9, 15.13], [-4.95, -0.95, 16.8], [-3.3, -1.9, 20.0], [-4.95, -0.95, 21.67], [-3.3, -1.9, 23.34], [-4.95, -0.94, 26.64], [-3.3, -1.9, 28.3], [-4.96, -0.95, 29.97], [-4.94, 0.95, 6.82], [-6.59, 1.9, 8.49], [-4.95, 0.95, 10.15], [-6.6, 1.9, 13.46], [-4.95, 0.95, 15.13], [-6.6, 1.9, 16.8], [-4.95, 0.95, 20.0], [-6.6, 1.9, 21.67], [-4.95, 0.95, 23.34], [-6.6, 1.91, 26.64], [-4.95, 0.96, 28.31], [-6.59, 1.91, 29.97], [-1.64, 0.95, 6.82], [-3.3, 1.9, 8.49], [-1.65, 0.95, 10.15], [-3.3, 1.9, 13.46], [-1.65, 0.95, 15.13], [-3.3, 1.9, 16.8], [-1.65, 0.95, 20.0], [-3.3, 1.9, 21.67], [-1.65, 0.95, 23.34], [-3.3, 1.91, 26.65], [-1.65, 0.96, 28.31], [-3.3, 1.92, 29.97], [-3.29, 3.8, 6.82], [-4.95, 4.76, 8.49], [-3.3, 3.8, 10.15], [-4.95, 4.76, 13.46], [-3.3, 3.81, 15.13], [-4.95, 4.76, 16.8], [-3.3, 3.81, 20.0], [-4.95, 4.76, 21.67], [-3.3, 3.81, 23.34], [-4.95, 4.77, 26.64], [-3.3, 3.82, 28.3], [-4.95, 4.77, 29.95], [-6.59, 3.8, 6.82], [-6.59, -3.82, 8.49], [-6.59, 3.8, 10.15], [-6.6, -3.81, 13.46], [-6.6, 3.81, 15.13], [-6.6, -3.81, 16.8], [-6.6, 3.81, 20.0], [-6.6, -3.81, 21.67], [-6.6, 3.81, 23.34], [-6.6, -3.8, 26.65], [-6.6, 3.81, 28.3], [-6.59, -3.81, 29.97], [-6.59, -1.91, 6.82], [-1.65, 4.76, 8.49], [-6.59, -1.91, 10.15], [-1.65, 4.76, 13.46], [-6.6, -1.9, 15.13], [-1.65, 4.76, 16.8], [-6.6, -1.9, 20.0], [-1.65, 4.76, 21.67], [-6.6, -1.9, 23.34], [-1.65, 4.77, 26.64], [-6.6, -1.9, 28.31], [-1.65, 4.78, 29.97], [-1.64, 6.66, 6.82], [-1.65, -0.96, 8.49], [-1.65, 6.66, 10.15], [-1.65, -0.95, 13.46], [-1.65, 6.67, 15.13], [-1.65, -0.95, 16.8], [-1.65, 6.67, 20.0], [-1.65, -0.95, 21.67], [-1.65, 6.67, 23.34], [-1.65, -0.94, 26.65], [-1.65, 6.68, 28.31], [-1.66, -0.95, 29.97], [-5.69, 2.4, 62.3], [-3.21, 2.88, 60.57], [-4.86, 4.78, 58.5], [-5.69, 2.4, 56.45], [-3.22, 2.87, 54.72], [-4.87, 4.78, 51.68], [-2.39, 5.25, 49.95], [-3.22, 2.87, 47.9], [-4.87, 4.78, 45.84], [-2.39, 5.25, 44.11], [-3.22, 2.87, 41.07], [-4.87, 4.78, 39.34], [-5.69, 2.4, 37.29], [-3.21, 2.87, 35.24], [-4.86, 4.78, 33.54], [-4.86, -1.89, 62.3], [-2.39, -1.41, 60.57], [-4.04, 0.5, 58.5], [-4.87, -1.89, 56.45], [-2.39, -1.41, 54.72], [-4.04, 0.49, 51.68], [-1.57, 0.97, 49.95], [-2.39, -1.41, 47.9], [-4.04, 0.49, 45.84], [-1.57, 0.97, 44.11], [-2.39, -1.41, 41.07], [-4.04, 0.49, 39.34], [-4.87, -1.89, 37.28], [-2.39, -1.4, 35.24], [-4.03, 0.5, 33.49], [-2.39, 5.26, 62.3], [-6.51, 0.02, 60.57], [-1.56, 7.64, 58.5], [-2.39, 5.25, 56.45], [-6.52, 0.02, 54.72], [-1.57, 7.64, 51.68], [-5.69, 2.4, 49.95], [-6.52, 0.02, 47.9], [-1.57, 7.64, 45.84], [-5.69, 2.4, 44.11], [-6.52, 0.02, 41.07], [-1.57, 7.64, 39.34], [-2.39, 5.26, 37.29], [-6.51, 0.02, 35.21], [-1.58, 7.64, 33.49], [-1.56, 0.97, 62.3], [-5.69, -4.27, 60.57], [-0.74, 3.35, 58.5], [-1.57, 0.97, 56.45], [-5.69, -4.27, 54.72], [-0.74, 3.35, 51.68], [-4.87, -1.89, 49.95], [-5.69, -4.27, 47.9], [-0.74, 3.35, 45.84], [-4.87, -1.89, 44.11], [-5.69, -4.27, 41.07], [-0.74, 3.35, 39.34], [-1.57, 0.97, 37.3], [-5.7, -4.27, 35.23], [-0.74, 3.35, 33.5]], "relaxed_positions_A": [[-3.29, -1.91, 6.82], [-4.95, -0.96, 8.49], [-3.3, -1.91, 10.15], [-4.95, -0.95, 13.46], [-3.3, -1.9, 15.13], [-4.95, -0.95, 16.8], [-3.3, -1.9, 20.0], [-4.95, -0.95, 21.67], [-3.3, -1.9, 23.34], [-4.95, -0.95, 26.62], [-3.3, -1.9, 28.28], [-4.95, -0.95, 29.96], [-4.94, 0.95, 6.82], [-6.59, 1.9, 8.49], [-4.95, 0.95, 10.15], [-6.6, 1.9, 13.46], [-4.95, 0.95, 15.13], [-6.6, 1.9, 16.8], [-4.95, 0.95, 20.0], [-6.6, 1.9, 21.67], [-4.95, 0.95, 23.34], [-6.6, 1.91, 26.62], [-4.95, 0.96, 28.29], [-6.59, 1.91, 29.96], [-1.64, 0.95, 6.82], [-3.3, 1.9, 8.49], [-1.65, 0.95, 10.15], [-3.3, 1.9, 13.46], [-1.65, 0.95, 15.13], [-3.3, 1.9, 16.8], [-1.65, 0.95, 20.0], [-3.3, 1.9, 21.67], [-1.65, 0.95, 23.34], [-3.3, 1.91, 26.62], [-1.65, 0.96, 28.29], [-3.3, 1.92, 29.96], [-3.29, 3.8, 6.82], [-4.95, 4.76, 8.49], [-3.3, 3.8, 10.15], [-4.95, 4.76, 13.46], [-3.3, 3.81, 15.13], [-4.95, 4.76, 16.8], [-3.3, 3.81, 20.0], [-4.95, 4.76, 21.67], [-3.3, 3.81, 23.34], [-4.95, 4.77, 26.61], [-3.3, 3.82, 28.28], [-4.95, 4.77, 29.93], [-6.59, 3.8, 6.82], [-6.59, -3.82, 8.49], [-6.59, 3.8, 10.15], [-6.6, -3.81, 13.46], [-6.6, 3.81, 15.13], [-6.6, -3.81, 16.8], [-6.6, 3.81, 20.0], [-6.6, -3.81, 21.67], [-6.6, 3.81, 23.34], [-6.6, -3.8, 26.62], [-6.6, 3.81, 28.28], [-6.59, -3.81, 29.96], [-6.59, -1.91, 6.82], [-1.65, 4.76, 8.49], [-6.59, -1.91, 10.15], [-1.65, 4.76, 13.46], [-6.6, -1.9, 15.13], [-1.65, 4.76, 16.8], [-6.6, -1.9, 20.0], [-1.65, 4.76, 21.67], [-6.6, -1.9, 23.34], [-1.65, 4.77, 26.62], [-6.6, -1.9, 28.29], [-1.66, 4.77, 29.96], [-1.64, 6.66, 6.82], [-1.65, -0.96, 8.49], [-1.65, 6.66, 10.15], [-1.65, -0.95, 13.46], [-1.65, 6.67, 15.13], [-1.65, -0.95, 16.8], [-1.65, 6.67, 20.0], [-1.65, -0.95, 21.67], [-1.65, 6.67, 23.34], [-1.65, -0.94, 26.62], [-1.65, 6.68, 28.29], [-1.66, -0.95, 29.96], [-5.68, 2.41, 62.3], [-3.21, 2.89, 60.58], [-4.86, 4.79, 58.5], [-5.69, 2.41, 56.46], [-3.21, 2.88, 54.72], [-4.86, 4.79, 51.69], [-2.39, 5.27, 49.95], [-3.21, 2.88, 47.9], [-4.86, 4.79, 45.85], [-2.39, 5.27, 44.11], [-3.21, 2.88, 41.08], [-4.86, 4.79, 39.35], [-5.69, 2.4, 37.29], [-3.21, 2.87, 35.24], [-4.86, 4.78, 33.54], [-4.86, -1.88, 62.3], [-2.38, -1.4, 60.58], [-4.03, 0.51, 58.5], [-4.86, -1.88, 56.46], [-2.39, -1.4, 54.72], [-4.04, 0.5, 51.69], [-1.56, 0.98, 49.95], [-2.39, -1.4, 47.9], [-4.04, 0.5, 45.85], [-1.56, 0.98, 44.11], [-2.39, -1.4, 41.08], [-4.04, 0.5, 39.35], [-4.87, -1.89, 37.29], [-2.39, -1.4, 35.24], [-4.04, 0.49, 33.5], [-2.38, 5.27, 62.3], [-6.51, 0.03, 60.58], [-1.56, 7.65, 58.5], [-2.39, 5.27, 56.46], [-6.51, 0.03, 54.72], [-1.56, 7.65, 51.69], [-5.69, 2.41, 49.95], [-6.51, 0.03, 47.9], [-1.56, 7.65, 45.85], [-5.69, 2.41, 44.11], [-6.51, 0.03, 41.08], [-1.56, 7.65, 39.35], [-2.39, 5.26, 37.29], [-6.52, 0.02, 35.22], [-1.58, 7.64, 33.5], [-1.56, 0.98, 62.3], [-5.68, -4.26, 60.58], [-0.73, 3.36, 58.5], [-1.56, 0.98, 56.46], [-5.69, -4.26, 54.72], [-0.74, 3.36, 51.69], [-4.86, -1.88, 49.95], [-5.69, -4.26, 47.9], [-0.74, 3.36, 45.85], [-4.86, -1.88, 44.11], [-5.69, -4.26, 41.08], [-0.74, 3.36, 39.35], [-1.57, 0.97, 37.3], [-5.7, -4.27, 35.24], [-0.74, 3.35, 33.5]], "largest_force_eV_per_A": 0.012}, "notes_on_the_results": {"warnings": ["Spin–orbit coupling may close or invert Bi₂Te₃'s gap, so its edges may be out by a few tenths of an eV.", "The gap is broken only by edges that were corrected afterwards, with no charge allowed to follow.", "The comparison with measurements had no search of the whole zone, and took every spin–orbit shift from r²SCAN, so it doesn't test how the edges of Bi₂Te₃ are found here."]}, "run_times": ["structure search with the learned potential PET-MAD and D3 (144 atoms): 155 s on 16 vCPUs (Intel Xeon).", "r²SCAN+rVV10 potentials and edges of a bulk crystal in our DFT code, 2 runs (5 to 6 atoms): 6 to 7 s each on 16 vCPUs (AMD EPYC).", "HSE06 band edges of a bulk crystal in our DFT code, 2 runs (5 to 6 atoms): 10 to 15 s each on 16 vCPUs (AMD EPYC).", "r²SCAN+rVV10 relaxation of a slab in our DFT code, 3 runs (60 to 144 atoms): 60 to 340 s each on 16 vCPUs (AMD EPYC, Intel Xeon).", "r²SCAN+rVV10 single point of a slab in our DFT code (144 atoms): 181 s on 60 vCPUs (AMD EPYC).", "r²SCAN+rVV10 single point of a slab in our DFT code, 2 runs (60 to 84 atoms): 68 to 155 s each on 16 vCPUs (AMD EPYC).", "HSE06 band edges of WSe₂, at listed points and over the zone, in our DFT code (6 atoms): 14 s on 16 vCPUs (AMD EPYC).", "HSE06 band edges of Bi₂Te₃, at listed points and over the zone, in our DFT code (5 atoms): 14 s on 16 vCPUs (AMD EPYC).", "HSE06 band edges of Bi₂Te₃ over the zone, without and with spin–orbit coupling, each started from r²SCAN, in our DFT code (5 atoms): 174 s on 16 vCPUs (Intel Xeon)."]}